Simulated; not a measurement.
{"material": "Pm-3m HoMg(111) on R-3c Al₂O₃(0001)", "family": "metals on semiconductors and insulators", "design": {"substrate": "Al2O3", "film": "HoMg", "fit": 1}, "method": "One abrupt interface between two stoichiometric slabs in vacuum, at 0 K, with the film strained to the substrate. Indices are on the axes of each space group's standard setting. Each crystal was relaxed beforehand in r²SCAN+rVV10 in VASP. The learned potential PET-MAD ranked its faces and endings, and with D3 chose the arrangement, and but for magnetic metals and some other magnets set the film's thinning and inner displacements and each slab's far face, which DFT holds as they are. r²SCAN+rVV10 in our DFT code (PAW, 480 eV, dipole correction) relaxed up to 6 Å on each side of the interface, and the same atoms of each slab alone, for up to three pairs of endings. The values are those of the pair with the highest work of separation less the cost of its two cuts, which is the potential's less what the bare slabs gain in DFT. Band edges are those of the unstrained bulk crystals in HSE06, plus any spin–orbit shift from r²SCAN in VASP, lined up by the atoms' potentials in each slab's middle, and followed to the interface along any field there.", "check_against_measurements": {"summary": "The barriers were compared with published measurements on 249 pairs, whatever face was measured and with a pair's two barriers related by its measured gap, and were 0.45 eV off for electrons and 0.53 for holes (root mean square), with the largest misses on wide gaps. Their differences between two substrates under one metal beat predicting none, though for electrons only narrowly without the gaps of over 5 eV, but those between two metals on one substrate didn't: they were 0.44 eV off against 0.38, though 70% of those measured at 0.2 eV or more had the right sign. The works were compared with those of 62 pairs, mostly from liquid drops on ceramics or glass and then raised by 28% (the median by which the solid metals' calculated surface energies exceed their liquids' measured surface tensions), and were 0.76 J/m² too high on average, most of all on nitrides, SiC and diamond, and their differences were worse than predicting none (1.04 against 0.54 J/m²). The dipole is unchecked. Where two metals' barriers were calculated to differ by 0.65 eV or more, the measured difference was typically a third of that, so a ranking of metals is the calculation's, and may not hold in real contacts. The 25 electron barriers that were calculated at 0.6 eV or less, with 1.5 eV or more for holes, were 0.5 eV too low on average. About a fifth of the library was added after this comparison: most of its magnets, ordered alloys and semimetals, every crystal of over 24 atoms, and those with Pr, Nd or a noble gas. Eleven electron barriers with those metals, seven of them Cr's, were then 0.77 eV off, or 0.43 without Cr on BN, which was 2.2 eV too low. Three more were stopped unfinished.", "properties": {"electron barrier": {"bar": "missed, with an error in a change of substrate of 0.63 eV, against a bar of 0.40 and 1.31 for predicting no change", "least_change_taken_as_resolved": "0.65 eV"}, "hole barrier": {"bar": "missed, with an error in a change of substrate of 0.80 eV, against a bar of 0.40 and 1.71 for predicting no change", "least_change_taken_as_resolved": "0.8 eV"}}, "failed": {"a barrier's change between two metals on one substrate": "an error of 0.44 eV, against a bar of 0.40 and 0.38 for predicting no change", "work of separation": "an error in a change of 1.04 J/m², against a bar of 0.45 and 0.54 for predicting no change"}}, "known_limit": "Against measurements of liquid metals on crystals with a gap, this method's works of separation did worse than predicting no change. They are those of ideal, clean faces, and can be many times the measured ones, above all on diamond, SiC and nitrides. Where our DFT code holds a lanthanide's 4f shell in the core, it uses pslibrary's PAW files with an added f projector. That projector was set by agreement with VASP, so a repeat in VASP isn't wholly independent. Our DFT code often warns that a k-mesh, which is shifted off Γ, lacks the crystal's symmetry. For 107 bulk crystals with that warning, the HSE06 gaps were within 0.1 eV of VASP's. Its effect on the slabs is untested.", "warnings": ["The 4f electrons of Ho are held in the core, as for a trivalent atom, by pslibrary's PAW files with an added f projector that was set by agreement with VASP.", "Nothing tests how far the two crystals would react in time, or whether this interface could be grown. Other faces, endings or oxygen contents can give very different values."], "caution": "Some of these results are doubtful; see the notes after them.", "substrate": {"formula": "Al2O3", "space_group": "R-3c", "lattice_lengths_A": [4.749, 4.749, 12.952], "face": "(0001)", "cells_in_the_ending": 1, "outer_planes_before_relaxing": "Al, O₃ at 0.8 Å, Al at 1.7 Å, Al at 2.2 Å", "on_the_relaxed_bare_face": "each element's outermost atom lies at a depth of 0.0 Å for Al and 0.2 Å for O", "hse06_gap_eV": 8.2, "r2scan_rvv10_gap_without_spin_orbit_coupling_eV": 7.18, "spin_orbit_coupling_included": false, "bare_ionisation_energy_eV": 7.6, "bare_electron_affinity_eV": -0.6}, "film": {"formula": "HoMg", "space_group": "Pm-3m", "lattice_lengths_A": [3.764, 3.764, 3.764], "face": "(111)", "cells_in_the_ending": 1, "outer_planes_before_relaxing": "Ho, Mg at 1.1 Å, Ho at 2.2 Å", "on_the_relaxed_bare_face": "each element's outermost atom lies at a depth of 0.0 Å for Ho and 0.9 Å for Mg", "note": "The lattice lengths are the unstrained crystal's, and the bare levels the strained film's.", "bare_work_function_eV": 2.91}, "fit": "3 cells of HoMg(111) on 4 of Al₂O₃(0001), with [11-2] along [1-210], in 78.1 Å² and 196 atoms; the film is strained by +3.0% and +3.0% in the plane and −0.6% along its normal", "values": {"electron_barrier_eV": 2.66, "hole_barrier_eV": 5.53, "work_of_separation_J_per_m2": 2.28, "shortest_distance_across_A": 2.4, "interface_dipole_eV": 0.84}, "standard_errors": {}, "definitions": {"electron_barrier_eV": "The substrate's conduction edge less the Fermi level.", "hole_barrier_eV": "The Fermi level less the substrate's valence edge.", "work_of_separation_J_per_m2": "The energy to part the interface into two relaxed slabs, with the film still strained.", "shortest_distance_across_A": "The shortest distance between an atom of the substrate and one of the film.", "interface_dipole_eV": "How far joining raises the film's levels against the substrate's, from where a common vacuum level puts them."}, "search": ["the learned potential PET-MAD, with D3's dispersion, relaxed 32 placings of 2 pairs of endings, and has a work of separation of 2.26 J/m² for this one", "Al₂O₃ ends, before relaxing and in one cell of its face, in Al, O₃ at 0.8 Å, Al at 1.7 Å, Al at 2.2 Å", "HoMg ends, before relaxing and in one cell of its face, in Ho, Mg at 1.1 Å, Ho at 2.2 Å", "the potential has no spin, and was given Y in place of Ho"], "other_endings": ["in the same DFT with HoMg ending in Mg, Ho at 1.1 Å, Mg at 2.2 Å, which ranks 0.17 J/m² behind: electron barrier 3.31 eV, hole barrier 4.89 eV, dipole +0.70 eV and work of separation 2.11 J/m², with a bare work function of 3.41 eV for HoMg and Mg–O nearest across (its joined cell's furthest atom, of Mg, moved 1.66 Å; less sure, for a rearranged joined cell and a slab that may have changed form)"], "bonding": "shortest distance across 2.40 Å (Ho–O, the film's atom first); contacts within 1.17 times their covalent radii and 0.7 Å of both atoms' shortest: Ho–O 11.5 per nm² at 2.40–2.49 Å, Ho–Al 10.2 per nm² at 2.76–3.01 Å, Mg–Al 3.8 per nm² at 2.90 Å", "structure": {"cell_A": [[9.498, 0.0, 0.0], [-4.749, 8.226, 0.0], [0.0, 0.0, 43.2]], "symbols": "Al O O O Al Al O O O Al Al O O O Al Al O O O Al Al O O O Al Al O O O Al Al O O O Al Al O O O Al Al O O O Al Al O O O Al Al O O O Al Al O O O Al Al O O O Al Al O O O Al Al O O O Al Al O O O Al Al O O O Al Al O O O Al Al O O O Al Al O O O Al Al O O O Al Al O O O Al Al O O O Al Al O O O Al Al O O O Al Al O O O Al Al O O O Al Al O O O Al Al O O O Al Al O O O Al Al O O O Al Al O O O Al Mg Ho Mg Ho Mg Ho Mg Ho Mg Ho Mg Ho Mg Ho Mg Ho Mg Ho Mg Ho Mg Ho Mg Ho Mg Ho Mg Ho Mg Ho Mg Ho Mg Ho Mg Ho", "substrate_atoms": 160, "positions_from_the_learned_potential_A": [[0.0, 2.74, 7.09], [0.8, 1.27, 7.29], [0.87, 4.17, 7.29], [3.07, 2.78, 7.29], [2.37, 1.37, 8.17], [7.12, 4.11, 8.43], [1.64, 0.09, 9.43], [3.85, 1.37, 9.43], [1.63, 2.65, 9.43], [0.0, 2.74, 10.31], [2.37, 1.37, 10.76], [0.73, 4.0, 11.61], [-1.45, 2.74, 11.61], [0.73, 1.48, 11.61], [2.37, 4.11, 12.45], [0.0, 2.74, 12.93], [1.65, 2.85, 13.77], [-0.92, 4.11, 13.77], [4.02, 1.26, 13.77], [2.37, 1.37, 14.61], [0.0, 0.0, 15.09], [3.1, 2.63, 15.93], [0.92, 1.37, 15.93], [3.1, 0.11, 15.93], [-0.0, 2.74, 16.77], [2.37, 1.37, 17.25], [-0.73, 1.48, 18.09], [1.45, 2.74, 18.09], [-0.73, 4.0, 18.09], [2.35, 4.15, 18.94], [0.0, 2.73, 19.43], [0.76, 1.26, 20.25], [0.93, 4.13, 20.25], [3.23, 2.8, 20.33], [2.33, 1.34, 21.35], [0.0, 0.0, 21.44], [1.53, 0.06, 22.46], [3.94, 1.4, 22.43], [1.62, 2.71, 22.37], [0.03, 2.72, 23.14], [-2.37, 6.86, 7.09], [-1.57, 5.38, 7.29], [3.25, 0.06, 7.29], [0.7, 6.89, 7.29], [0.0, 5.48, 8.17], [4.75, 8.23, 8.43], [-0.74, 4.2, 9.43], [1.48, 5.48, 9.43], [-0.74, 6.76, 9.43], [-2.37, 6.85, 10.31], [-0.0, 5.48, 10.76], [-1.65, 8.11, 11.61], [-3.83, 6.85, 11.61], [-1.65, 5.6, 11.61], [-0.0, 8.23, 12.45], [-2.37, 6.85, 12.93], [-0.73, 6.97, 13.77], [-3.29, 8.23, 13.77], [1.65, 5.37, 13.77], [-0.0, 5.48, 14.61], [-2.37, 4.11, 15.09], [0.73, 6.74, 15.93], [-1.45, 5.48, 15.93], [0.73, 4.22, 15.93], [-2.37, 6.85, 16.77], [0.0, 5.48, 17.25], [-3.1, 5.6, 18.09], [-0.92, 6.85, 18.09], [-3.1, 8.11, 18.09], [-0.02, 8.19, 18.94], [-2.39, 6.86, 19.43], [-1.64, 5.36, 20.25], [3.28, 0.0, 20.31], [0.71, 6.97, 20.25], [0.0, 5.48, 21.19], [-2.33, 4.13, 21.6], [-0.74, 4.2, 22.45], [1.48, 5.48, 22.45], [-0.74, 6.77, 22.45], [-2.4, 6.84, 23.14], [4.75, 2.74, 7.09], [5.55, 1.27, 7.29], [5.62, 4.17, 7.29], [7.82, 2.78, 7.29], [7.12, 1.37, 8.17], [2.37, 4.11, 8.43], [6.39, 0.09, 9.43], [8.6, 1.37, 9.43], [6.38, 2.65, 9.43], [4.75, 2.74, 10.31], [7.12, 1.37, 10.76], [5.48, 4.0, 11.61], [3.29, 2.74, 11.61], [5.48, 1.48, 11.61], [7.12, 4.11, 12.45], [4.75, 2.74, 12.93], [6.4, 2.85, 13.77], [3.83, 4.11, 13.77], [8.77, 1.26, 13.77], [7.12, 1.37, 14.61], [4.75, 0.0, 15.09], [7.85, 2.63, 15.93], [5.67, 1.37, 15.93], [7.85, 0.11, 15.93], [4.75, 2.74, 16.77], [7.12, 1.37, 17.25], [4.02, 1.48, 18.09], [6.2, 2.74, 18.09], [4.02, 4.0, 18.09], [-2.34, 4.12, 18.94], [4.75, 2.74, 19.2], [5.46, 1.4, 20.33], [5.56, 4.03, 20.33], [7.86, 2.84, 20.31], [7.17, 1.35, 21.35], [-0.01, 8.18, 21.6], [6.35, 0.05, 22.36], [8.69, 1.3, 22.46], [6.32, 2.72, 22.43], [4.75, 2.74, 21.54], [2.38, 6.86, 7.09], [3.18, 5.38, 7.29], [8.0, 0.06, 7.29], [5.45, 6.89, 7.29], [4.75, 5.48, 8.17], [0.0, 8.23, 8.43], [4.01, 4.2, 9.43], [6.23, 5.48, 9.43], [4.01, 6.76, 9.43], [2.37, 6.85, 10.31], [4.75, 5.48, 10.76], [3.1, 8.11, 11.61], [0.92, 6.85, 11.61], [3.1, 5.6, 11.61], [4.75, 8.23, 12.45], [2.37, 6.85, 12.93], [4.02, 6.97, 13.77], [1.45, 8.23, 13.77], [6.4, 5.37, 13.77], [4.75, 5.48, 14.61], [2.37, 4.11, 15.09], [5.48, 6.74, 15.93], [3.29, 5.48, 15.93], [5.48, 4.22, 15.93], [2.37, 6.85, 16.77], [4.75, 5.48, 17.25], [1.65, 5.6, 18.09], [3.83, 6.85, 18.09], [1.65, 8.11, 18.09], [9.5, 0.0, 18.89], [2.38, 6.87, 19.43], [3.11, 5.39, 20.31], [8.03, 0.04, 20.25], [5.45, 6.94, 20.25], [4.74, 5.54, 21.35], [2.34, 4.14, 21.6], [3.99, 4.11, 22.43], [6.28, 5.47, 22.37], [4.03, 6.88, 22.46], [2.38, 6.89, 23.13], [-1.57, 2.73, 36.11], [-3.15, 5.47, 35.08], [0.01, 5.47, 34.34], [-1.58, 2.73, 33.09], [-3.16, 5.48, 31.93], [0.0, 5.48, 30.91], [-1.58, 2.74, 29.83], [6.33, 5.47, 28.73], [0.0, 5.48, 27.62], [-1.53, 2.74, 26.51], [-3.14, 5.5, 25.6], [0.0, 5.48, 24.34], [3.18, 5.47, 36.11], [1.6, 8.21, 35.08], [-4.73, 8.21, 34.34], [3.17, 5.47, 33.09], [1.59, 8.22, 31.93], [-4.74, 8.22, 30.91], [3.17, 5.48, 29.83], [6.33, 0.0, 28.73], [-4.75, 8.22, 27.65], [3.14, 5.52, 26.51], [1.6, 8.19, 25.6], [4.75, 8.22, 24.43], [-1.57, 8.22, 36.11], [1.6, 2.73, 35.08], [4.76, 2.73, 34.34], [-1.58, 8.21, 33.09], [1.59, 2.73, 31.93], [4.75, 2.74, 30.91], [-1.58, 8.22, 29.83], [1.6, 2.74, 28.73], [4.75, 2.74, 27.58], [-1.61, 8.17, 26.5], [1.55, 2.75, 25.6], [4.75, 2.74, 24.29]], "relaxed_positions_A": [[0.0, 2.74, 7.09], [0.8, 1.27, 7.29], [0.87, 4.17, 7.29], [3.07, 2.78, 7.29], [2.37, 1.37, 8.17], [7.12, 4.11, 8.43], [1.64, 0.09, 9.43], [3.85, 1.37, 9.43], [1.63, 2.65, 9.43], [0.0, 2.74, 10.31], [2.37, 1.37, 10.76], [0.73, 4.0, 11.61], [-1.45, 2.74, 11.61], [0.73, 1.48, 11.61], [2.37, 4.11, 12.45], [0.0, 2.74, 12.93], [1.65, 2.85, 13.77], [-0.92, 4.11, 13.77], [4.02, 1.26, 13.77], [2.37, 1.37, 14.61], [0.0, 0.0, 15.09], [3.1, 2.63, 15.93], [0.92, 1.37, 15.93], [3.1, 0.11, 15.93], [0.0, 2.74, 16.77], [2.37, 1.37, 17.25], [-0.73, 1.48, 18.09], [1.45, 2.74, 18.09], [-0.73, 4.0, 18.09], [2.36, 4.14, 18.96], [0.01, 2.73, 19.45], [0.77, 1.25, 20.25], [0.93, 4.13, 20.25], [3.23, 2.81, 20.32], [2.33, 1.34, 21.37], [0.0, -0.0, 21.45], [1.52, 0.05, 22.47], [3.94, 1.4, 22.42], [1.61, 2.7, 22.35], [0.02, 2.72, 23.17], [-2.37, 6.86, 7.09], [-1.57, 5.38, 7.29], [3.25, 0.06, 7.29], [0.7, 6.89, 7.29], [0.0, 5.48, 8.17], [4.75, 8.23, 8.43], [-0.74, 4.2, 9.43], [1.48, 5.48, 9.43], [-0.74, 6.76, 9.43], [-2.37, 6.85, 10.31], [-0.0, 5.48, 10.76], [-1.65, 8.11, 11.61], [-3.83, 6.85, 11.61], [-1.65, 5.6, 11.61], [0.0, 8.23, 12.45], [-2.37, 6.85, 12.93], [-0.73, 6.97, 13.77], [-3.29, 8.23, 13.77], [1.65, 5.37, 13.77], [0.0, 5.48, 14.61], [-2.37, 4.11, 15.09], [0.73, 6.74, 15.93], [-1.45, 5.48, 15.93], [0.73, 4.22, 15.93], [-2.37, 6.85, 16.77], [0.0, 5.48, 17.25], [-3.1, 5.6, 18.09], [-0.92, 6.85, 18.09], [-3.1, 8.11, 18.09], [-0.02, 8.19, 18.96], [-2.39, 6.86, 19.45], [-1.64, 5.35, 20.25], [3.28, -0.0, 20.31], [0.71, 6.97, 20.25], [0.0, 5.48, 21.2], [-2.32, 4.13, 21.62], [-0.74, 4.21, 22.46], [1.47, 5.49, 22.46], [-0.74, 6.76, 22.46], [-2.4, 6.84, 23.17], [4.75, 2.74, 7.09], [5.55, 1.27, 7.29], [5.62, 4.17, 7.29], [7.82, 2.78, 7.29], [7.12, 1.37, 8.17], [2.37, 4.11, 8.43], [6.39, 0.09, 9.43], [8.6, 1.37, 9.43], [6.38, 2.65, 9.43], [4.75, 2.74, 10.31], [7.12, 1.37, 10.76], [5.48, 4.0, 11.61], [3.29, 2.74, 11.61], [5.48, 1.48, 11.61], [7.12, 4.11, 12.45], [4.75, 2.74, 12.93], [6.4, 2.85, 13.77], [3.83, 4.11, 13.77], [8.77, 1.26, 13.77], [7.12, 1.37, 14.61], [4.75, 0.0, 15.09], [7.85, 2.63, 15.93], [5.67, 1.37, 15.93], [7.85, 0.11, 15.93], [4.75, 2.74, 16.77], [7.12, 1.37, 17.25], [4.02, 1.48, 18.09], [6.2, 2.74, 18.09], [4.02, 4.0, 18.09], [-2.34, 4.11, 18.96], [4.75, 2.74, 19.21], [5.45, 1.39, 20.32], [5.57, 4.03, 20.32], [7.86, 2.84, 20.3], [7.18, 1.35, 21.37], [-0.01, 8.18, 21.62], [6.35, 0.04, 22.35], [8.69, 1.29, 22.47], [6.32, 2.71, 22.42], [4.75, 2.74, 21.56], [2.38, 6.86, 7.09], [3.18, 5.38, 7.29], [8.0, 0.06, 7.29], [5.45, 6.89, 7.29], [4.75, 5.48, 8.17], [0.0, 8.23, 8.43], [4.01, 4.2, 9.43], [6.23, 5.48, 9.43], [4.01, 6.76, 9.43], [2.37, 6.85, 10.31], [4.75, 5.48, 10.76], [3.1, 8.11, 11.61], [0.92, 6.85, 11.61], [3.1, 5.6, 11.61], [4.75, 8.23, 12.45], [2.37, 6.85, 12.93], [4.02, 6.97, 13.77], [1.45, 8.23, 13.77], [6.4, 5.37, 13.77], [4.75, 5.48, 14.61], [2.37, 4.11, 15.09], [5.48, 6.74, 15.93], [3.29, 5.48, 15.93], [5.48, 4.22, 15.93], [2.37, 6.85, 16.77], [4.75, 5.48, 17.25], [1.65, 5.6, 18.09], [3.83, 6.85, 18.09], [1.65, 8.11, 18.09], [9.5, -0.0, 18.91], [2.38, 6.87, 19.45], [3.11, 5.39, 20.3], [8.03, 0.04, 20.25], [5.45, 6.94, 20.25], [4.74, 5.54, 21.36], [2.34, 4.15, 21.62], [3.99, 4.12, 22.42], [6.29, 5.48, 22.35], [4.03, 6.88, 22.47], [2.38, 6.88, 23.17], [-1.57, 2.72, 36.04], [-3.16, 5.47, 35.02], [0.01, 5.47, 34.27], [-1.58, 2.72, 33.03], [-3.16, 5.47, 31.87], [-0.0, 5.47, 30.85], [-1.59, 2.73, 29.77], [6.33, 5.47, 28.72], [0.0, 5.48, 27.65], [-1.45, 2.74, 26.51], [-3.16, 5.47, 25.61], [0.0, 5.48, 24.36], [3.17, 5.47, 36.04], [1.59, 8.21, 35.02], [-4.74, 8.21, 34.27], [3.17, 5.47, 33.03], [1.58, 8.21, 31.87], [-4.75, 8.21, 30.85], [3.16, 5.47, 29.77], [6.33, -0.0, 28.73], [-4.75, 8.22, 27.67], [3.1, 5.59, 26.51], [1.58, 8.25, 25.61], [4.75, 8.23, 24.44], [-1.57, 8.21, 36.04], [1.59, 2.72, 35.02], [4.76, 2.72, 34.27], [-1.58, 8.21, 33.03], [1.58, 2.73, 31.87], [4.75, 2.73, 30.85], [-1.59, 8.21, 29.77], [1.59, 2.74, 28.73], [4.75, 2.74, 27.58], [-1.64, 8.12, 26.52], [1.61, 2.76, 25.6], [4.76, 2.75, 24.32]], "largest_force_eV_per_A": 0.066}, "notes_on_the_results": {"warnings": ["The joined cell has rearranged, moving an atom of Al in Al₂O₃ by 1.7 Å, and another search could end elsewhere."]}, "run_times": ["structure search with the learned potential PET-MAD and D3 (196 atoms): 759 s on 16 vCPUs (AMD EPYC).", "r²SCAN+rVV10 potentials and edges of a bulk crystal in our DFT code (10 atoms): 8 s on 16 vCPUs (AMD EPYC).", "HSE06 band edges of a bulk crystal in our DFT code (10 atoms): 20 s on 16 vCPUs (Intel Xeon).", "r²SCAN+rVV10 relaxation of a slab in our DFT code, 5 runs (36 to 196 atoms): 32 to 1,053 s each on 16 vCPUs (AMD EPYC, Intel Xeon).", "r²SCAN+rVV10 single point of a slab in our DFT code, 5 runs (36 to 196 atoms): 62 to 271 s each on 16 vCPUs (AMD EPYC)."]}